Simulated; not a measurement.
{"series": "Defects between the sites in bixbyite Y2O3, at the charge +1", "what_changes": "the guest", "about": "These values are gathered from the members' own records, and the series may have further members that aren't given here. A pair of members is compared in the methods that have both. The methods disagree on it if two put it in opposite orders, each by more than any stated margin, and it's otherwise too close to tell if one is within that margin. Signs are counted likewise. A percentage is null where the mean size is within the margin. Agreement between methods doesn't show that they're right.", "quantities": [{"quantity": "the relaxation volume with the Fermi level tied to the conduction band's edge, in Å³", "methods_and_checks": ["Plane-wave PAW DFT, from supercells' stresses, with each method on its own lattice. Against measurements, and as a share of their mean size, HSE06 missed the volumes of 12 dopants in Si, Ge, GaAs and diamond by 20% on average, the pressure shifts of 16 levels in Si, Ge, GaAs and InP by 19%, and the traceless dipoles of 6 defects in Si and diamond by 26%, with every clear sign right. Most of those levels' shifts are largely the band's own. No other host was checked, and so no oxide or nitride."], "members": [{"member": "an interstitial H", "HSE06": 7.3, "DD-r²SCAN": 7.1, "r²SCAN": 7.0}, {"member": "an interstitial O", "HSE06": 13.7, "DD-r²SCAN": 13.3, "r²SCAN": 13.0}], "agreement": {"margin": 0.7, "all methods": {"on_each_member's_sign": {"agree": 2, "disagree": 0}, "on_each_pair's_order": {"agree": 1, "disagree": 0}}, "DD-r²SCAN against HSE06": {"on_each_member's_sign": {"agree": 2, "disagree": 0}, "on_each_pair's_order": {"agree": 1, "disagree": 0}, "mean_difference": -0.3, "mean_absolute_difference_as_percent_of_the_mean_size": 2.9, "mean_absolute_difference_in_changes_between_members_as_percent_of_their_mean_size": 3.1}, "r²SCAN against HSE06": {"on_each_member's_sign": {"agree": 2, "disagree": 0}, "on_each_pair's_order": {"agree": 1, "disagree": 0}, "mean_difference": -0.5, "mean_absolute_difference_as_percent_of_the_mean_size": 4.8, "mean_absolute_difference_in_changes_between_members_as_percent_of_their_mean_size": 6.2}}}]}